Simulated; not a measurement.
{"series": "In clusters on monolayer MoS₂", "what_changes": "the number of atoms", "about": "These values are gathered from the members' own records, and the series may have further members that aren't given here. A pair of members is compared in the methods that have both. The methods disagree on it if two put it in opposite orders, each by more than any stated margin, and it's otherwise too close to tell if one is within that margin. Signs are counted likewise. A percentage is null where the mean size is within the margin. Agreement between methods doesn't show that they're right.", "quantities": [{"quantity": "binding of the last atom, against a lone adatom, in eV", "methods_and_checks": ["Slab DFT in our DFT code, on the lowest flat and heaped clusters that a search with learned potentials and DFT found. Each semilocal method relaxed those, and any hybrid's or VASP's values are single points. A positive binding is a gain. One that breaks or much stretches a bond of the slab counts as reacted, and is used only where no other was found, or where most clusters react. A cluster is heaped if an atom sits on top of others, or stands over 1.2 Å above one and clearly further from the slab, so an upright one counts. Any other is called flat, and can be tilted, puckered or even three-dimensional. Either may be a saddle. This method missed our own marks against measurements. In r²SCAN+rVV10, dimers' binding on metals had a median error of 47% (0.09 eV; always guessing the measured median gives 34%), too strong in 6 of 14, with the right sign in 10 of 11 changes over 0.1 eV. Lone atoms' binding, nearly all on metals, had a median error of 26% (0.53 eV; always guessing the measured median gives 15%), too strong in 21 of 26, with the right sign in 48 of 62 changes over 0.1 eV. Whether the flat cluster of six is the lower gave the observed wetting in 50 of 59 pairs, and wrongly said 'wets' in 9 and 'does not wet' in 0, while guessing that metals alone are wetted gets 50. No nitride, silica or passivated face was among these. The search can miss a form's lowest cluster, and the slab, its mesh or a sheet's cell can be too small. A search of twice the effort from another seed, on 25 random pairs whose surface mostly stays intact, ended over 0.1 eV lower for 8 of 129 structures and as much higher for 1 (by at most 1.2 eV, or 11% of that one's binding against free atoms). It found 6 forms that the first hadn't, and missed 3. With a denser mesh (and a metal one layer thicker) or a wider sheet, the binding per atom of 12 clusters of four against free atoms moved by at most 0.09 eV (2%). Heaped less flat moved by at most 0.11 eV (10% of its mean size), but for one case whose new search missed the lowest heap, by 2.0 eV."], "members": [{"member": "2 atoms", "note": "Its own record lists doubts.", "r²SCAN+rVV10": 0.2, "PBEsol": 0.35, "rev-vdW-DF2": 0.21, "HSE06+D3(BJ)": 0.0}, {"member": "3 atoms", "note": "Its own record lists doubts.", "r²SCAN+rVV10": 0.54, "PBEsol": 0.62, "rev-vdW-DF2": 0.54}, {"member": "4 atoms", "note": "Its own record lists doubts.", "r²SCAN+rVV10": 1.09, "PBEsol": 1.21, "rev-vdW-DF2": 1.01}, {"member": "5 atoms", "note": "Its own record lists doubts.", "r²SCAN+rVV10": 0.57, "PBEsol": 0.62, "rev-vdW-DF2": 0.5}, {"member": "6 atoms", "note": "Its own record lists doubts.", "r²SCAN+rVV10": 0.87, "PBEsol": 1.07, "rev-vdW-DF2": 0.74}], "agreement": {"margin": 0.05, "all methods": {"on_each_member's_sign": {"agree": 4, "disagree": 0, "too_close_to_tell": 1}, "on_each_pair's_order": {"agree": 9, "disagree": 0, "too_close_to_tell": 1}}, "PBEsol against r²SCAN+rVV10": {"on_each_member's_sign": {"agree": 5, "disagree": 0}, "on_each_pair's_order": {"agree": 9, "disagree": 0, "too_close_to_tell": 1}, "mean_difference": 0.12, "mean_absolute_difference_as_percent_of_the_mean_size": 18.3, "mean_absolute_difference_in_changes_between_members_as_percent_of_their_mean_size": 17.5}, "rev-vdW-DF2 against r²SCAN+rVV10": {"on_each_member's_sign": {"agree": 5, "disagree": 0}, "on_each_pair's_order": {"agree": 9, "disagree": 0, "too_close_to_tell": 1}, "mean_difference": -0.054, "mean_absolute_difference_as_percent_of_the_mean_size": 8.9, "mean_absolute_difference_in_changes_between_members_as_percent_of_their_mean_size": 17.1}}}, {"quantity": "heaped less flat, for the whole cluster (positive if flat is lower), in eV", "methods_and_checks": ["Slab DFT in our DFT code, on the lowest flat and heaped clusters that a search with learned potentials and DFT found. Each semilocal method relaxed those, and any hybrid's or VASP's values are single points. A positive binding is a gain. One that breaks or much stretches a bond of the slab counts as reacted, and is used only where no other was found, or where most clusters react. A cluster is heaped if an atom sits on top of others, or stands over 1.2 Å above one and clearly further from the slab, so an upright one counts. Any other is called flat, and can be tilted, puckered or even three-dimensional. Either may be a saddle. This method missed our own marks against measurements. In r²SCAN+rVV10, dimers' binding on metals had a median error of 47% (0.09 eV; always guessing the measured median gives 34%), too strong in 6 of 14, with the right sign in 10 of 11 changes over 0.1 eV. Lone atoms' binding, nearly all on metals, had a median error of 26% (0.53 eV; always guessing the measured median gives 15%), too strong in 21 of 26, with the right sign in 48 of 62 changes over 0.1 eV. Whether the flat cluster of six is the lower gave the observed wetting in 50 of 59 pairs, and wrongly said 'wets' in 9 and 'does not wet' in 0, while guessing that metals alone are wetted gets 50. No nitride, silica or passivated face was among these. The search can miss a form's lowest cluster, and the slab, its mesh or a sheet's cell can be too small. A search of twice the effort from another seed, on 25 random pairs whose surface mostly stays intact, ended over 0.1 eV lower for 8 of 129 structures and as much higher for 1 (by at most 1.2 eV, or 11% of that one's binding against free atoms). It found 6 forms that the first hadn't, and missed 3. With a denser mesh (and a metal one layer thicker) or a wider sheet, the binding per atom of 12 clusters of four against free atoms moved by at most 0.09 eV (2%). Heaped less flat moved by at most 0.11 eV (10% of its mean size), but for one case whose new search missed the lowest heap, by 2.0 eV."], "members": [{"member": "3 atoms", "note": "Its own record lists doubts.", "r²SCAN+rVV10": 0.51, "PBEsol": 0.46, "rev-vdW-DF2": 0.53}, {"member": "4 atoms", "note": "Its own record lists doubts.", "r²SCAN+rVV10": 0.75, "PBEsol": 0.6, "rev-vdW-DF2": 0.68, "HSE06+D3(BJ)": 0.79, "r²SCAN+rVV10 in VASP": 0.75}, {"member": "5 atoms", "note": "Its own record lists doubts.", "r²SCAN+rVV10": 0.2, "PBEsol": 0.07, "rev-vdW-DF2": 0.2}, {"member": "6 atoms", "note": "Its own record lists doubts.", "r²SCAN+rVV10": 0.12, "PBEsol": -0.18, "rev-vdW-DF2": 0.02, "HSE06+D3(BJ)": 0.34}], "agreement": {"margin": 0.05, "all methods": {"on_each_member's_sign": {"agree": 3, "disagree": 1}, "on_each_pair's_order": {"agree": 6, "disagree": 0}}, "PBEsol against r²SCAN+rVV10": {"on_each_member's_sign": {"agree": 3, "disagree": 1}, "on_each_pair's_order": {"agree": 6, "disagree": 0}, "mean_difference": -0.158, "mean_absolute_difference_as_percent_of_the_mean_size": 39.9, "mean_absolute_difference_in_changes_between_members_as_percent_of_their_mean_size": 35.0}, "rev-vdW-DF2 against r²SCAN+rVV10": {"on_each_member's_sign": {"agree": 3, "disagree": 0, "too_close_to_tell": 1}, "on_each_pair's_order": {"agree": 6, "disagree": 0}, "mean_difference": -0.0375, "mean_absolute_difference_as_percent_of_the_mean_size": 12.0, "mean_absolute_difference_in_changes_between_members_as_percent_of_their_mean_size": 19.5}, "HSE06+D3(BJ) against r²SCAN+rVV10": {"on_each_member's_sign": {"agree": 2, "disagree": 0}, "on_each_pair's_order": {"agree": 1, "disagree": 0}, "mean_difference": 0.13, "mean_absolute_difference_as_percent_of_the_mean_size": 29.9, "mean_absolute_difference_in_changes_between_members_as_percent_of_their_mean_size": 28.6}}}]}